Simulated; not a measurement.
{"series": "Reactions with AlI3 in the gas: exchange of ligands, by its Al–I, at a precursor's dmap", "what_changes": "the precursor, which may be a fragment of one or the product of its earlier exchanges, and may never have been made", "about": "These values are gathered from the members' own records, and the series may have further members that aren't given here. A pair of members is compared in the methods that have both. The methods disagree on it if two put it in opposite orders, each by more than any stated margin, and it's otherwise too close to tell if one is within that margin. Signs are counted likewise. A percentage is null where the mean size is within the margin. Agreement between methods doesn't show that they're right.", "quantities": [{"quantity": "the reaction's enthalpy at 298 K, in kJ/mol", "methods_and_checks": ["Single points in def2-TZVPD in PySCF, on ωB97X-D3(BJ) structures (or in a few cases ωB97X-V's) that the learned potential OrbMol-v2 proposed, with harmonic thermal terms. Each is one reaction of free molecules in the gas, which was listed by rule, and the pair may react faster in another way. Against measurements on small molecules, ωB97M-V missed three of our five marks. Its reaction enthalpies are off by 7 kJ/mol on average (8%) in 27 cases with no transition metal, which passed, and by 20 (24%) in 14 with one, which missed. Its 16 rates of abstraction are off threefold on average, which passed. Its 12 other rates are off twentyfold, and their changes between like cases by 106%, which missed. The worst are its only two of transition metals: Ti(NMe2)4 with NH3 is ten million times too slow, for no known reason, and Fe(CO)4 with H2, which changes spin, 20,000 times too fast. Its 20 activation energies are off by 7 kJ/mol (42%), which missed. In that order CCSD(T), which lacks that Ti case, is off by 6%, 16%, elevenfold, eightfold and 21%. Four more cases have no calculated rate. Nearly all the rates are of silanes and germanes, and none is of Mo, W, Ru, Rh or Ir, nor of an exchange between centres, a silylation, an addition to an oxo or a transfer of O."], "members": [{"member": "Cu(dmap)2 + AlI3 → Cu(dmap)I + Al(dmap)I2 (dmap is 1-dimethylamino-2-propoxide, C5H12NO)", "note": "Its own record has doubts.", "ωB97M-V": -151.0, "PW6B95-D3(BJ)": -151.5, "PBE0-D3(BJ)": -150.0, "r²SCAN-D4": -143.0}, {"member": "Ni(dmap)2 + AlI3 → Ni(dmap)I + Al(dmap)I2 (dmap is 1-dimethylamino-2-propoxide, C5H12NO) (Ni(dmap)I as a triplet)", "note": "Its own record has doubts.", "ωB97M-V": -139.7, "PW6B95-D3(BJ)": -139.4, "PBE0-D3(BJ)": -145.4, "r²SCAN-D4": -122.6}], "agreement": {"margin": 4.0, "all methods": {"on_each_member's_sign": {"agree": 2, "disagree": 0}, "on_each_pair's_order": {"agree": 1, "disagree": 0}}, "PW6B95-D3(BJ) against ωB97M-V": {"on_each_member's_sign": {"agree": 2, "disagree": 0}, "on_each_pair's_order": {"agree": 1, "disagree": 0}, "mean_difference": -0.1, "mean_absolute_difference_as_percent_of_the_mean_size": 0.3, "mean_absolute_difference_in_changes_between_members_as_percent_of_their_mean_size": 7.1}, "PBE0-D3(BJ) against ωB97M-V": {"on_each_member's_sign": {"agree": 2, "disagree": 0}, "on_each_pair's_order": {"agree": 1, "disagree": 0}, "mean_difference": -2.35, "mean_absolute_difference_as_percent_of_the_mean_size": 2.3, "mean_absolute_difference_in_changes_between_members_as_percent_of_their_mean_size": 59.3}, "r²SCAN-D4 against ωB97M-V": {"on_each_member's_sign": {"agree": 2, "disagree": 0}, "on_each_pair's_order": {"agree": 1, "disagree": 0}, "mean_difference": 12.5, "mean_absolute_difference_as_percent_of_the_mean_size": 8.6, "mean_absolute_difference_in_changes_between_members_as_percent_of_their_mean_size": 80.5}}}]}